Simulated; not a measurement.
{"formula": "La2PdAl10", "space_group": "I4/mmm", "property": "orbital make-up of the electronic states", "method": {"name": "r²SCAN, with Löwdin's projections of the states", "program": "our DFT code", "known_error": "In our tests on 61 crystals, our DFT code and VASP agreed within 0.05 eV on a centre and 1 point on a share nine times in ten, but another choice of orbitals often changes a share by 10 to 60% of itself, and typically moves a centre by 0.1 eV, or by 0.3 for an early metal's d and 0.7 for a metal's p."}, "notes": ["Our DFT code projects the states on free atoms' orbitals, made orthogonal by Löwdin's method, and our own script averages over energy, so counts and shares are approximate.", "A shell's centre is the mean energy of the middle 80% of its filled states, over all its element's atoms, and its marks are the means around their 10% and 90% points. Its count includes its share of the bonds, so a formally empty shell has one too.", "Energies are from the Fermi level, and states are counted down to −12 eV, or −17 for La 5d and Al 3p. A shell may have gaps between its marks, so its centre is a mean and needn't be a level. Weight in a distant band can pull a mark far out, and the centre too.", "Densities of states are of both spins, and are converged to about 5%, except beside narrow peaks and in dips. Those at the Fermi level are averaged over about 0.1 eV, so beside a steep edge they take in its tail.", "The rest of the states lies in shells that aren't named, such as most elements' outer s, or in no orbital, as between the atoms. Most metals' empty p shells aren't projected on, so their neighbours' counts and shares take in part of that weight.", "The d shell of La is wide enough to take in part of the neighbours' states, so its weight in the filled states and at the Fermi level can be too high.", "The f shell of La is empty in the free atom, so its count is mixed in from other states, and its weight in the filled states and at the Fermi level depends much on the projection."], "structure": {"cell": {"a": 4.374, "c": 27.466}, "sites": [["La", "4e", 0, 0, 0.1462], ["Pd", "2a", 0, 0, 0], ["Al", "4d", 0, 0.5, 0.25], ["Al", "4e", 0, 0, 0.3037], ["Al", "4e", 0, 0, 0.3954], ["Al", "8g", 0, 0.5, 0.0496]], "relaxed_in": "r²SCAN", "starting_structure": "a guess, made by putting other elements into another crystal's structure, and relaxing or resizing it with learned potentials"}, "values": {"filled_shells": {"La 5d": {"electrons_per_atom": 2.2, "centre_eV": -2.66, "lower_mark_eV": -6.5, "upper_mark_eV": -0.7}, "La 4f": {"electrons_per_atom": 0.2, "centre_eV": -1.45, "lower_mark_eV": -4.3, "upper_mark_eV": -0.1}, "Pd 4d": {"electrons_per_atom": 9.3, "centre_eV": -4.64, "lower_mark_eV": -5.9, "upper_mark_eV": -3.0}, "Al 3p": {"electrons_per_atom": 2.1, "centre_eV": -3.48, "lower_mark_eV": -7.4, "upper_mark_eV": -1.1}}, "states_at_the_fermi_level_per_eV_per_atom": 0.25, "mean_states_per_eV_per_atom_in_ranges_from_the_fermi_level": {"−1.5 to 0 eV": 0.29, "−0.3 to 0 eV": 0.21, "0 to 0.3 eV": 0.24, "0 to 1.5 eV": 0.58}, "shares_at_the_fermi_level_percent": {"Al 3p": 50, "La 5d": 20, "La 4f": 8, "Pd 4d": 1, "the rest": 20}, "states_at_the_fermi_level_per_eV_per_atom_of_its_element": {"La 5d": 0.32, "La 4f": 0.14, "Pd 4d": 0.04, "Al 3p": 0.16}}, "ground_state": {"method": "r²SCAN", "program": "our DFT code", "energy_above_hull_meV_per_atom": 0, "magnetic_order": "none"}, "notes_on_the_results": {"notes": ["Within 1.5 eV of the Fermi level the density of states, per eV and atom and averaged over about 0.1 eV, is highest (0.91) at the upper end of that range. Within 1.5 eV of the Fermi level it is lowest (0.16) at −0.25 eV."]}, "run_times": {"this_property": ["Our DFT code, r²SCAN single point with density of states (13 atoms, 8×8×8 k-mesh, 15×15×15 k-mesh for the density of states): 28 s on 16 vCPUs (AMD EPYC)."]}}